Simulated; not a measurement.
{"formula": "Cs2PtTeO6", "space_group": "P-3m1", "property": "effective masses", "method": {"name": "r²SCAN without spin–orbit coupling or phonons, as the bare bands' conductivity masses, averaged over each edge's carriers at 300 K", "program": "The DFT code and BoltzTraP2 26.3.1"}, "notes": ["A carrier's mass is the harmonic mean over directions.", "The distance to the next band is the least at one k-point, among the states within 0.1 eV of the edge.", "Spin–orbit coupling on its heavy atoms can change the masses markedly.", "The remaining notes are on the crystal's structure and ground state.", "In our tests on compounds of Rh, Ir, Pd, Pt or Au with oxygen or a halogen, the gap in r²SCAN was typically 30 to 50% narrower than HSE06's, which may itself be too wide.", "With spin–orbit coupling a gap in r²SCAN is usually too narrow, so it needn't be nearer the real one than the gap without."], "caution": "Some of these results are doubtful; see the notes after them.", "structure": {"cell": {"a": 6.434, "c": 5.432}, "sites": [["Cs", "2d", "1/3", "2/3", 0.1992], ["Pt", "1a", 0, 0, 0], ["Te", "1b", 0, 0, 0.5], ["O", "6i", 0.1315, 0.8685, 0.7385]], "relaxed_in": "r²SCAN", "starting_structure": "a guess, made by putting other elements into another crystal's structure, and relaxing or resizing it with learned potentials"}, "values": {"electron_mass_mₑ": 5.4, "electron_masses_by_direction_mₑ": {"in the ab plane": 12, "along c": 2.6}, "electron_density_of_states_mass_mₑ": 9.8, "effective_density_of_conduction_states_at_300_K_per_cm3": 7.7e+20, "conduction_bottom_at": "L", "distance_to_the_next_conduction_band_eV": 0.0, "hole_mass_mₑ": 8.7, "hole_masses_by_direction_mₑ": {"in the ab plane": 20, "along c": 4.1}, "hole_density_of_states_mass_mₑ": 16, "effective_density_of_valence_states_at_300_K_per_cm3": 1.7e+21, "valence_top_at": "Γ", "distance_to_the_next_valence_band_eV": 0.0}, "ground_state": {"method": "r²SCAN", "program": "dft", "energy_above_hull_meV_per_atom": 0, "magnetic_order": "none"}, "notes_on_the_results": {"notes": ["Two bands meet at the valence top, to within 5 meV."], "on_the_method": {"known_error": "We have no test on bands as narrow as its electrons' and holes', whose masses depend strongly on the functional, and whose real carriers often hop as small polarons."}}, "run_times": {"this_property": ["r²SCAN single point with band energies (10 atoms, 60 k-points, bands at 51 k-points): 6 s on 4 vCPUs (AMD EPYC).", "r²SCAN single point with band energies, 3 runs (10 atoms, 60 k-points): from 8 s (bands at 245 k-points) to 10 s (bands at 320 k-points) on 16 vCPUs (AMD EPYC), summing to 27 s.", "BoltzTraP2, band interpolation and Boltzmann transport (10 atoms, 6 bands, 256 irreducible k-points): 5 s on 4 vCPUs (AMD EPYC).", "Together these used 7.9 vCPU-minutes."]}}